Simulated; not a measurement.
{"material": "Fm-3m NdS(100) on Cmcm Sr₂Ta₂O₇(010)", "family": "metals on semiconductors and insulators", "design": {"substrate": "Sr2Ta2O7", "film": "NdS", "fit": 1}, "method": "One abrupt interface between two stoichiometric slabs in vacuum, at 0 K, with the film strained to the substrate. Indices are on the axes of each space group's standard setting. Each crystal was relaxed beforehand in r²SCAN+rVV10 in VASP. The learned potential PET-MAD ranked its faces and endings, and with D3 chose the arrangement, and but for magnetic metals and some other magnets set the film's thinning and inner displacements and each slab's far face, which DFT holds as they are. r²SCAN+rVV10 in our DFT code (PAW, 480 eV, dipole correction) relaxed up to 6 Å on each side of the interface, and the same atoms of each slab alone, for up to three pairs of endings. The values are those of the pair with the highest work of separation less the cost of its two cuts, which is the potential's less what the bare slabs gain in DFT. Band edges are those of the unstrained bulk crystals in HSE06, plus any spin–orbit shift from r²SCAN in VASP, lined up by the atoms' potentials in each slab's middle, and followed to the interface along any field there.", "check_against_measurements": {"summary": "The barriers were compared with published measurements on 249 pairs, whatever face was measured and with a pair's two barriers related by its measured gap, and were 0.45 eV off for electrons and 0.53 for holes (root mean square), with the largest misses on wide gaps. Their differences between two substrates under one metal beat predicting none, though for electrons only narrowly without the gaps of over 5 eV, but those between two metals on one substrate didn't: they were 0.44 eV off against 0.38, though 70% of those measured at 0.2 eV or more had the right sign. The works were compared with those of 62 pairs, mostly from liquid drops on ceramics or glass and then raised by 28% (the median by which the solid metals' calculated surface energies exceed their liquids' measured surface tensions), and were 0.76 J/m² too high on average, most of all on nitrides, SiC and diamond, and their differences were worse than predicting none (1.04 against 0.54 J/m²). The dipole is unchecked. Where two metals' barriers were calculated to differ by 0.65 eV or more, the measured difference was typically a third of that, so a ranking of metals is the calculation's, and may not hold in real contacts. The 25 electron barriers that were calculated at 0.6 eV or less, with 1.5 eV or more for holes, were 0.5 eV too low on average. About a fifth of the library was added after this comparison: most of its magnets, ordered alloys and semimetals, every crystal of over 24 atoms, and those with Pr, Nd or a noble gas. Eleven electron barriers with those metals, seven of them Cr's, were then 0.77 eV off, or 0.43 without Cr on BN, which was 2.2 eV too low. Three more were stopped unfinished.", "properties": {"electron barrier": {"bar": "missed, with an error in a change of substrate of 0.63 eV, against a bar of 0.40 and 1.31 for predicting no change", "least_change_taken_as_resolved": "0.65 eV"}, "hole barrier": {"bar": "missed, with an error in a change of substrate of 0.80 eV, against a bar of 0.40 and 1.71 for predicting no change", "least_change_taken_as_resolved": "0.8 eV"}}, "failed": {"a barrier's change between two metals on one substrate": "an error of 0.44 eV, against a bar of 0.40 and 0.38 for predicting no change", "work of separation": "an error in a change of 1.04 J/m², against a bar of 0.45 and 0.54 for predicting no change"}}, "warnings": ["The 4f electrons of Nd are held in the core, as for a trivalent atom, by pslibrary's PAW files with an added f projector that was set by agreement with VASP.", "Nothing tests how far the two crystals would react in time, or whether this interface could be grown. Other faces, endings or oxygen contents can give very different values."], "caution": "Some of these results are doubtful; see the notes after them.", "substrate": {"formula": "Sr2Ta2O7", "space_group": "Cmcm", "lattice_lengths_A": [3.955, 27.185, 5.689], "face": "(010)", "cells_in_the_ending": 1, "outer_planes_before_relaxing": "SrO₂, TaO at 1.6 Å", "on_the_relaxed_bare_face": "each element's outermost atom lies at a depth of 0.0 Å for O, 0.5 Å for Sr and 1.2 Å for Ta", "hse06_gap_eV": 4.36, "r2scan_rvv10_gap_without_spin_orbit_coupling_eV": 3.43, "spin_orbit_coupling_included": true, "bare_ionisation_energy_eV": 7.54, "bare_electron_affinity_eV": 3.19}, "film": {"formula": "NdS", "space_group": "Fm-3m", "lattice_lengths_A": [5.735, 5.735, 5.735], "face": "(100)", "cells_in_the_ending": 1, "outer_planes_before_relaxing": "NdS, NdS at 2.9 Å", "on_the_relaxed_bare_face": "each element's outermost atom lies at a depth of 0.0 Å for S and 0.3 Å for Nd", "note": "The lattice lengths are the unstrained crystal's, and the bare levels the strained film's.", "bare_work_function_eV": 2.39}, "fit": "4 cells of NdS(100) on 3 of Sr₂Ta₂O₇(010), with [001] along [001], in 67.5 Å² and 172 atoms; the film is strained by +3.4% and −0.8% in the plane and −0.1% along its normal", "values": {"electron_barrier_eV": -0.08, "hole_barrier_eV": 4.44, "work_of_separation_J_per_m2": 0.94, "shortest_distance_across_A": 2.32, "interface_dipole_eV": -0.72}, "standard_errors": {"electron_barrier_eV": 0.2, "hole_barrier_eV": 0.2, "interface_dipole_eV": 0.2}, "definitions": {"electron_barrier_eV": "The substrate's conduction edge less the Fermi level.", "hole_barrier_eV": "The Fermi level less the substrate's valence edge.", "work_of_separation_J_per_m2": "The energy to part the interface into two relaxed slabs, with the film still strained.", "shortest_distance_across_A": "The shortest distance between an atom of the substrate and one of the film.", "interface_dipole_eV": "How far joining raises the film's levels against the substrate's, from where a common vacuum level puts them.", "standard_errors": "Rough allowances for tied endings, a field in a slab, charge in r²SCAN's bands or a semimetal's gap on the k-mesh. They aren't statistical, and leave out the method's own error."}, "search": ["the learned potential PET-MAD, with D3's dispersion, relaxed 32 placings, and has a work of separation of 1.02 J/m² for this one", "Sr₂Ta₂O₇ ends, before relaxing and in one cell of its face, in SrO₂, TaO at 1.6 Å", "NdS ends, before relaxing and in one cell of its face, in NdS, NdS at 2.9 Å", "the potential has no spin, and was given La in place of Nd"], "other_endings": [], "bonding": "shortest distance across 2.32 Å (Nd–O, the film's atom first); contacts within 1.17 times their covalent radii and 0.7 Å of both atoms' shortest: Nd–O 7.4 per nm² at 2.32–2.48 Å", "structure": {"cell_A": [[0.0, 5.689, 0.0], [-11.865, 0.0, 0.0], [0.0, 0.0, 53.76]], "symbols": "Sr O O Ta O O O Ta Sr O O O O Sr Ta O O O Ta O O Sr Sr O O Ta O O O Ta Sr O O O O Sr Ta O O O Ta O O Sr Sr O O Ta O O O Ta Sr O O O O Sr Ta O O O Ta O O Sr Sr O O Ta O O O Ta Sr O O O O Sr Ta O O O Ta O O Sr Sr O O Ta O O O Ta Sr O O O O Sr Ta O O O Ta O O Sr Sr O O Ta O O O Ta Sr O O O O Sr Ta O O O Ta O O Sr Nd S Nd S Nd S Nd S Nd S Nd S Nd S Nd S Nd S Nd S Nd S Nd S Nd S Nd S Nd S Nd S Nd S Nd S Nd S Nd S", "substrate_atoms": 132, "positions_from_the_learned_potential_A": [[-7.91, 4.26, 7.83], [-5.93, 2.86, 7.33], [-5.93, 5.66, 7.34], [-5.93, 1.42, 8.45], [-7.91, 1.42, 8.81], [-5.94, 2.82, 10.17], [-5.93, 0.03, 10.18], [-5.93, 4.27, 11.4], [-7.9, 1.42, 11.41], [-7.91, 4.27, 11.61], [-5.93, 2.84, 12.89], [-5.93, 0.0, 12.89], [-3.95, 1.42, 14.17], [-3.95, 4.27, 14.35], [-5.93, 1.42, 14.39], [-5.93, 2.89, 15.6], [-5.93, 5.64, 15.6], [-3.95, 4.27, 16.96], [-5.93, 4.27, 17.24], [-5.93, 2.91, 18.51], [-5.93, 5.63, 18.51], [-3.95, 1.42, 18.68], [-5.93, 4.27, 20.7], [-7.91, 2.78, 20.86], [-7.91, 0.06, 20.86], [-7.91, 1.42, 22.13], [-5.93, 1.42, 22.42], [-3.95, 2.8, 23.78], [-3.95, 0.05, 23.78], [-7.91, 4.27, 24.99], [-5.93, 1.42, 25.03], [-5.93, 4.27, 25.2], [-7.91, 2.84, 26.48], [-7.91, 0.0, 26.48], [-5.94, 1.46, 27.86], [-5.92, 4.26, 27.9], [-7.91, 1.38, 27.9], [-7.91, 2.65, 29.38], [-7.91, 5.45, 29.07], [-5.92, 4.05, 30.55], [-7.91, 4.26, 30.8], [-3.46, 2.89, 31.96], [-4.33, 5.65, 32.13], [-5.94, 1.52, 31.03], [-3.95, 4.26, 7.83], [-1.98, 2.86, 7.33], [-1.98, 5.66, 7.34], [-1.98, 1.42, 8.45], [-3.95, 1.42, 8.81], [-1.98, 2.82, 10.17], [-1.98, 0.03, 10.18], [-1.97, 4.27, 11.4], [-3.95, 1.42, 11.41], [-3.95, 4.27, 11.61], [-1.98, 2.84, 12.89], [-1.98, 0.0, 12.89], [-0.0, 1.42, 14.17], [-0.0, 4.27, 14.35], [-1.98, 1.42, 14.39], [-1.98, 2.89, 15.6], [-1.98, 5.64, 15.6], [-0.0, 4.27, 16.96], [-1.98, 4.27, 17.24], [-1.98, 2.91, 18.51], [-1.98, 5.63, 18.51], [-0.0, 1.42, 18.68], [-1.98, 4.27, 20.7], [-3.95, 2.78, 20.86], [-3.95, 0.06, 20.86], [-3.95, 1.42, 22.13], [-1.98, 1.42, 22.42], [-0.0, 2.8, 23.78], [-0.0, 0.05, 23.78], [-3.95, 4.27, 24.99], [-1.98, 1.42, 25.03], [-1.98, 4.27, 25.2], [-3.95, 2.84, 26.48], [-3.95, 0.0, 26.48], [-1.98, 1.34, 27.9], [-1.97, 4.29, 27.87], [-3.97, 1.44, 27.89], [-3.84, 2.92, 29.24], [-4.09, 0.08, 29.33], [-1.98, 4.69, 30.51], [-3.94, 4.32, 30.85], [-0.5, 2.9, 31.97], [-11.48, 5.65, 32.12], [-1.97, 1.47, 30.61], [-11.86, 4.26, 7.83], [-9.89, 2.86, 7.33], [-9.89, 5.66, 7.34], [-9.89, 1.42, 8.45], [-11.86, 1.42, 8.81], [-9.89, 2.82, 10.17], [-9.89, 0.03, 10.18], [-9.88, 4.27, 11.4], [-11.86, 1.42, 11.41], [-11.86, 4.27, 11.61], [-9.89, 2.84, 12.89], [-9.89, 0.0, 12.89], [-7.91, 1.42, 14.17], [-7.91, 4.27, 14.35], [-9.89, 1.42, 14.39], [-9.89, 2.89, 15.6], [-9.89, 5.64, 15.6], [-7.91, 4.27, 16.96], [-9.89, 4.27, 17.24], [-9.89, 2.91, 18.51], [-9.89, 5.63, 18.51], [-7.91, 1.42, 18.68], [-9.89, 4.27, 20.7], [0.0, 2.78, 20.86], [0.0, 0.06, 20.86], [0.0, 1.42, 22.13], [-9.89, 1.42, 22.42], [-7.91, 2.8, 23.78], [-7.91, 0.05, 23.78], [0.0, 4.27, 24.99], [-9.89, 1.42, 25.03], [-9.89, 4.27, 25.2], [0.0, 2.84, 26.48], [0.0, 0.0, 26.48], [-9.88, 1.46, 27.86], [-9.89, 4.26, 27.9], [-11.85, 1.44, 27.89], [-0.12, 2.92, 29.25], [-11.73, 0.07, 29.33], [-9.9, 4.05, 30.55], [-0.02, 4.32, 30.85], [-7.9, 2.92, 32.16], [-7.92, 0.17, 31.67], [-9.87, 1.51, 30.99], [-1.97, 2.7, 46.17], [-1.97, 5.55, 46.43], [-1.97, 5.55, 43.38], [-1.97, 2.7, 43.35], [-1.97, 2.7, 40.43], [-1.97, 5.54, 40.43], [-1.97, 5.56, 37.49], [-10.88, 5.54, 37.45], [-1.98, 2.78, 34.06], [-1.98, 5.61, 34.51], [-7.91, 2.7, 46.17], [-7.9, 5.55, 46.43], [-7.9, 5.55, 43.38], [-7.9, 2.7, 43.35], [-7.9, 2.7, 40.43], [-7.9, 5.54, 40.43], [-7.9, 5.54, 37.55], [-4.93, 5.54, 37.45], [-7.91, 2.7, 34.54], [-7.91, 5.55, 34.65], [-4.94, 5.55, 46.17], [-4.94, 2.7, 46.43], [-4.93, 2.7, 43.38], [-4.94, 5.55, 43.35], [-4.94, 5.54, 40.43], [-4.94, 2.7, 40.43], [-4.93, 2.69, 37.52], [-1.98, 2.71, 37.31], [-4.92, 5.52, 34.52], [-4.98, 2.67, 34.56], [-10.87, 5.55, 46.17], [-10.87, 2.7, 46.43], [-10.87, 2.7, 43.38], [-10.87, 5.55, 43.35], [-10.87, 5.54, 40.43], [-10.87, 2.7, 40.43], [-10.88, 2.7, 37.52], [-7.91, 2.7, 37.48], [-10.9, 5.53, 34.5], [-10.85, 2.67, 34.56]], "relaxed_positions_A": [[-7.91, 4.26, 7.83], [-5.93, 2.86, 7.33], [-5.93, 5.66, 7.34], [-5.93, 1.42, 8.45], [-7.91, 1.42, 8.81], [-5.94, 2.82, 10.17], [-5.93, 0.03, 10.18], [-5.93, 4.27, 11.4], [-7.9, 1.42, 11.41], [-7.91, 4.27, 11.61], [-5.93, 2.84, 12.89], [-5.93, 0.0, 12.89], [-3.95, 1.42, 14.17], [-3.95, 4.27, 14.35], [-5.93, 1.42, 14.39], [-5.93, 2.89, 15.6], [-5.93, 5.64, 15.6], [-3.95, 4.27, 16.96], [-5.93, 4.27, 17.24], [-5.93, 2.91, 18.51], [-5.93, 5.63, 18.51], [-3.95, 1.42, 18.68], [-5.93, 4.27, 20.7], [-7.91, 2.78, 20.86], [-7.91, 0.06, 20.86], [-7.91, 1.42, 22.13], [-5.93, 1.42, 22.42], [-3.95, 2.8, 23.78], [-3.95, 0.05, 23.78], [-7.91, 4.27, 24.99], [-5.93, 1.42, 25.03], [-5.93, 4.27, 25.2], [-7.91, 2.84, 26.48], [-7.91, 0.0, 26.48], [-5.93, 1.45, 27.86], [-5.93, 4.25, 27.92], [-7.91, 1.38, 27.92], [-7.91, 2.64, 29.38], [-7.91, 5.42, 29.06], [-5.91, 4.03, 30.58], [-7.91, 4.27, 30.79], [-3.43, 2.89, 31.98], [-4.34, 5.63, 32.16], [-5.95, 1.54, 31.12], [-3.95, 4.26, 7.83], [-1.98, 2.86, 7.33], [-1.98, 5.66, 7.34], [-1.98, 1.42, 8.45], [-3.95, 1.42, 8.81], [-1.98, 2.82, 10.17], [-1.98, 0.03, 10.18], [-1.97, 4.27, 11.4], [-3.95, 1.42, 11.41], [-3.95, 4.27, 11.61], [-1.98, 2.84, 12.89], [-1.98, 0.0, 12.89], [0.0, 1.42, 14.17], [0.0, 4.27, 14.35], [-1.98, 1.42, 14.39], [-1.98, 2.89, 15.6], [-1.98, 5.64, 15.6], [0.0, 4.27, 16.96], [-1.98, 4.27, 17.24], [-1.98, 2.91, 18.51], [-1.98, 5.63, 18.51], [0.0, 1.42, 18.68], [-1.98, 4.27, 20.7], [-3.95, 2.78, 20.86], [-3.95, 0.06, 20.86], [-3.95, 1.42, 22.13], [-1.98, 1.42, 22.42], [0.0, 2.8, 23.78], [0.0, 0.05, 23.78], [-3.95, 4.27, 24.99], [-1.98, 1.42, 25.03], [-1.98, 4.27, 25.2], [-3.95, 2.84, 26.48], [-3.95, 0.0, 26.48], [-1.98, 1.32, 27.9], [-1.98, 4.28, 27.9], [-3.97, 1.43, 27.91], [-3.83, 2.9, 29.25], [-4.08, 0.04, 29.33], [-1.98, 4.67, 30.54], [-3.94, 4.33, 30.87], [-0.52, 2.89, 31.98], [-11.48, 5.63, 32.16], [-1.98, 1.45, 30.62], [-11.86, 4.26, 7.83], [-9.89, 2.86, 7.33], [-9.89, 5.66, 7.34], [-9.89, 1.42, 8.45], [-11.86, 1.42, 8.81], [-9.89, 2.82, 10.17], [-9.89, 0.03, 10.18], [-9.88, 4.27, 11.4], [-11.86, 1.42, 11.41], [-11.86, 4.27, 11.61], [-9.89, 2.84, 12.89], [-9.89, 0.0, 12.89], [-7.91, 1.42, 14.17], [-7.91, 4.27, 14.35], [-9.89, 1.42, 14.39], [-9.89, 2.89, 15.6], [-9.89, 5.64, 15.6], [-7.91, 4.27, 16.96], [-9.89, 4.27, 17.24], [-9.89, 2.91, 18.51], [-9.89, 5.63, 18.51], [-7.91, 1.42, 18.68], [-9.89, 4.27, 20.7], [0.0, 2.78, 20.86], [0.0, 0.06, 20.86], [0.0, 1.42, 22.13], [-9.89, 1.42, 22.42], [-7.91, 2.8, 23.78], [-7.91, 0.05, 23.78], [0.0, 4.27, 24.99], [-9.89, 1.42, 25.03], [-9.89, 4.27, 25.2], [0.0, 2.84, 26.48], [0.0, 0.0, 26.48], [-9.89, 1.45, 27.86], [-9.89, 4.25, 27.92], [-11.85, 1.43, 27.91], [-0.12, 2.9, 29.25], [-11.74, 0.04, 29.33], [-9.91, 4.03, 30.58], [-0.01, 4.32, 30.87], [-7.91, 2.94, 32.18], [-7.91, 0.18, 31.66], [-9.87, 1.54, 31.11], [-1.98, 2.75, 45.97], [-1.98, 5.6, 46.23], [-1.97, 5.6, 43.18], [-1.98, 2.75, 43.16], [-1.98, 2.75, 40.23], [-1.98, 5.59, 40.23], [-1.98, 5.61, 37.37], [-10.88, 5.58, 37.38], [-1.98, 2.83, 33.99], [-1.98, 5.66, 34.45], [-7.91, 2.75, 45.97], [-7.91, 5.6, 46.23], [-7.91, 5.6, 43.18], [-7.91, 2.75, 43.16], [-7.91, 2.75, 40.23], [-7.91, 5.59, 40.23], [-7.91, 5.59, 37.41], [-4.94, 5.58, 37.38], [-7.91, 2.77, 34.49], [-7.91, 5.61, 34.57], [-4.94, 5.6, 45.97], [-4.94, 2.75, 46.23], [-4.94, 2.75, 43.18], [-4.94, 5.6, 43.16], [-4.94, 5.59, 40.23], [-4.94, 2.75, 40.23], [-4.95, 2.74, 37.38], [-1.98, 2.76, 37.21], [-4.91, 5.58, 34.52], [-4.99, 2.73, 34.5], [-10.88, 5.6, 45.97], [-10.88, 2.75, 46.23], [-10.87, 2.75, 43.18], [-10.88, 5.6, 43.16], [-10.87, 5.59, 40.23], [-10.87, 2.75, 40.23], [-10.87, 2.74, 37.38], [-7.91, 2.75, 37.38], [-10.91, 5.58, 34.51], [-10.83, 2.73, 34.5]], "largest_force_eV_per_A": 0.067}, "notes_on_the_results": {"known_limit": "Against measurements of liquid metals on crystals with a gap, this method's works of separation did worse than predicting no change. They are those of ideal, clean faces, and can be many times the measured ones, above all on diamond, SiC and nitrides. Our DFT code often warns that a k-mesh, which is shifted off Γ, lacks the crystal's symmetry. For 107 bulk crystals with that warning, the HSE06 gaps were within 0.1 eV of VASP's. Its effect on the slabs is untested. ", "warnings": ["The Fermi level has reached r²SCAN's own conduction band, whose carriers hold it back, so the barriers are less sure. The edges are read just behind the relaxed atoms.", "A negative barrier's size isn't reliable, since the edges were corrected after the charge had settled, and the k-mesh misses the band's extremum. It means that there is little or no barrier, and that the other is about the gap.", "The joined cell has rearranged, moving an atom of Sr in Sr₂Ta₂O₇ by 1.6 Å, and another search could end elsewhere."]}, "run_times": ["structure search with the learned potential PET-MAD and D3 (172 atoms): 424 s on 16 vCPUs (AMD EPYC).", "r²SCAN+rVV10 potentials and edges of a bulk crystal in our DFT code (22 atoms): 7 s on 16 vCPUs (AMD EPYC).", "HSE06 band edges of a bulk crystal in our DFT code (22 atoms): 16 s on 60 vCPUs (Intel Xeon).", "r²SCAN+rVV10 relaxation of a slab in our DFT code, 3 runs (40 to 172 atoms): 44 to 927 s each on 16 vCPUs (AMD EPYC, Intel Xeon).", "r²SCAN+rVV10 single point of a slab in our DFT code (172 atoms): 440 s on 60 vCPUs (AMD EPYC).", "r²SCAN+rVV10 single point of a slab in our DFT code, 2 runs (40 to 132 atoms): 26 to 282 s each on 16 vCPUs (AMD EPYC)."]}